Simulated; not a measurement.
{"formula": "Fr3Au4", "space_group": "Cmcm", "property": "orbital make-up of the electronic states", "method": {"name": "r²SCAN, with Löwdin's projections of the states", "program": "our DFT code", "known_error": "In our tests on 61 crystals, our DFT code and VASP agreed within 0.05 eV on a centre and 1 point on a share nine times in ten, but another choice of orbitals often changes a share by 10 to 60% of itself, and typically moves a centre by 0.1 eV, or by 0.3 for an early metal's d and 0.7 for a metal's p."}, "notes": ["Our DFT code projects the states on free atoms' orbitals, made orthogonal by Löwdin's method, and our own script averages over energy, so counts and shares are approximate.", "A shell's centre is the mean energy of the middle 80% of its filled states, over all its element's atoms, and its marks are the means around their 10% and 90% points. Its count includes its share of the bonds, so a formally empty shell has one too.", "Energies are from the Fermi level, and states are counted down to −12 eV. A shell may have gaps between its marks, so its centre is a mean and needn't be a level. Weight in a distant band can pull a mark far out, and the centre too.", "Densities of states are of both spins, and are converged to about 5%, except beside narrow peaks and in dips. Those at the Fermi level are averaged over about 0.1 eV, so beside a steep edge they take in its tail.", "The empty d shell of Fr isn't projected on, though those of Ca, Sr and Ba are. So the other atoms' figures take in part of that weight, and can read up to about a fifth higher than they would beside one of those three.", "These states are calculated without spin–orbit coupling, which would split Au 5d.", "The remaining notes are on the crystal's structure and ground state.", "Rough estimates, from structures that learned potentials relaxed, put some other structures of this formula higher, and DFT didn't calculate them.", "Nearly all the compounds of Fr from which the hull is built are copies of like elements' compounds, so a missing competing phase is likelier than usual."], "caution": "Some of these results are doubtful; see the notes after them.", "values": {"filled_shells": {"Au 5d": {"electrons_per_atom": 9.8, "centre_eV": -4.07, "lower_mark_eV": -5.3, "upper_mark_eV": -3.0}}, "states_at_the_fermi_level_per_eV_per_atom": 0.2, "mean_states_per_eV_per_atom_in_ranges_from_the_fermi_level": {"−1.5 to 0 eV": 0.18, "−0.3 to 0 eV": 0.14, "0 to 0.3 eV": 0.25, "0 to 1.5 eV": 0.44}, "shares_at_the_fermi_level_percent": {"Au 5d": 10, "the rest": 90}, "states_at_the_fermi_level_per_eV_per_atom_of_its_element": {"Au 5d": 0.033}}, "structure": {"cell": {"a": 5.193, "b": 12.592, "c": 15.069}, "sites": [["Fr", "4c", 0, 0.0492, 0.25], ["Fr", "8f", 0, 0.2587, 0.605], ["Au", "4a", 0, 0, 0], ["Au", "4c", 0, 0.374, 0.25], ["Au", "8f", 0, 0.4471, 0.0792]], "relaxed_in": "r²SCAN", "starting_structure": "a guess, made by putting other elements into another crystal's structure, with its cell estimated from like compounds, by learned potentials and a fit to DFT's volumes"}, "ground_state": {"method": "r²SCAN", "program": "our DFT code", "energy_above_hull_meV_per_atom": 11, "magnetic_order": "none"}, "notes_on_the_results": {"notes": ["Within 1.5 eV of the Fermi level the density of states, per eV and atom and averaged over about 0.1 eV, is highest (0.74) at +1.45 eV. Within 1.5 eV of the Fermi level it is lowest (0.12) at −0.20 eV.", "The rest of the states lies in shells that aren't named, such as most elements' outer s, or in no orbital, as between the atoms. At the Fermi level it is so large that the named shells are a poor description. Most metals' empty p shells aren't projected on, so their neighbours' counts and shares take in part of that weight."]}, "run_times": {"this_property": ["Our DFT code, r²SCAN single point with density of states (14 atoms, 192 k-points, 980-point k-mesh for the density of states): 2.6 min on 16 vCPUs (Intel Xeon)."]}}